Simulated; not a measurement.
{"series": "Adsorption of MeOH on bare HfO₂", "what_changes": "its form and face", "about": "These values are gathered from the members' own records, and the series may have further members that aren't given here. A pair of members is compared in the methods that have both. The methods disagree on it if two put it in opposite orders, each by more than any stated margin, and it's otherwise too close to tell if one is within that margin. Signs are counted likewise. A percentage is null where the mean size is within the margin. Agreement between methods doesn't show that they're right.", "quantities": [{"quantity": "adsorption energy, in eV", "methods_and_checks": ["Plane-wave PAW DFT, with one adsorbate in a periodic slab's cell. A learned potential proposed the poses, r²SCAN+rVV10 relaxed the best, and the other functionals took its lowest structure, which they relaxed again on metals and left as it was elsewhere, so another form may be lower in them. Each value is for the lowest structure found in which the adsorbate stays whole, counted from the clean slab and the free adsorbate, and is negative for binding. A member that reacted in every start, or in effect in its lowest structure, is missing. Reactions weren't searched for and no barrier was calculated, so a member with no remark on a lower product may be only metastable too. Members can also differ in their cell, as each one's coverage shows, and unlike surfaces in their slab's thickness and in how fully they're ended."], "members": [{"member": "bare monoclinic HfO₂(-111)", "note": "0.8 per nm²; O bonded to the surface's Hf at 2.22 Å, hydrogen-bonded", "r²SCAN+rVV10": -1.54, "rev-vdW-DF2": -1.36, "RPBE-D3": -1.17, "HSE06-D3": -1.47, "ωB97M-V": -1.52}, {"member": "bare monoclinic HfO₂(001)", "note": "0.9 per nm²; O bonded to the surface's Hf at 2.31 Å, hydrogen-bonded; counted from a metastable form of the clean slab; the search also met a lower product of a reaction, at -2.82 eV in r²SCAN+rVV10", "r²SCAN+rVV10": -1.81, "rev-vdW-DF2": -1.57, "RPBE-D3": -1.28, "HSE06-D3": -1.69, "ωB97M-V": -1.79}, {"member": "bare amorphous HfO₂", "note": "0.8 per nm²; O bonded to the surface's Hf at 2.20 Å, hydrogen-bonded; the search also met a lower product of a reaction, at -2.34 eV in r²SCAN+rVV10; its class is unchecked against measurements", "r²SCAN+rVV10": -1.83, "rev-vdW-DF2": -1.66, "RPBE-D3": -1.48, "HSE06-D3": -1.77, "ωB97M-V": -1.85}], "agreement": {"margin": 0.05, "all methods": {"on_each_member's_sign": {"agree": 3, "disagree": 0}, "on_each_pair's_order": {"agree": 2, "disagree": 0, "too_close_to_tell": 1}}, "rev-vdW-DF2 against r²SCAN+rVV10": {"on_each_member's_sign": {"agree": 3, "disagree": 0}, "on_each_pair's_order": {"agree": 2, "disagree": 0, "too_close_to_tell": 1}, "mean_difference": 0.197, "mean_absolute_difference_as_percent_of_the_mean_size": 11.4, "mean_absolute_difference_in_changes_between_members_as_percent_of_their_mean_size": 24.1}, "RPBE-D3 against r²SCAN+rVV10": {"on_each_member's_sign": {"agree": 3, "disagree": 0}, "on_each_pair's_order": {"agree": 2, "disagree": 0, "too_close_to_tell": 1}, "mean_difference": 0.417, "mean_absolute_difference_as_percent_of_the_mean_size": 24.1, "mean_absolute_difference_in_changes_between_members_as_percent_of_their_mean_size": 62.1}, "HSE06-D3 against r²SCAN+rVV10": {"on_each_member's_sign": {"agree": 3, "disagree": 0}, "on_each_pair's_order": {"agree": 2, "disagree": 0, "too_close_to_tell": 1}, "mean_difference": 0.0833, "mean_absolute_difference_as_percent_of_the_mean_size": 4.8, "mean_absolute_difference_in_changes_between_members_as_percent_of_their_mean_size": 20.7}, "ωB97M-V against r²SCAN+rVV10": {"on_each_member's_sign": {"agree": 3, "disagree": 0}, "on_each_pair's_order": {"agree": 2, "disagree": 0, "too_close_to_tell": 1}, "mean_difference": 0.00667, "mean_absolute_difference_as_percent_of_the_mean_size": 1.2, "mean_absolute_difference_in_changes_between_members_as_percent_of_their_mean_size": 13.8}}}]}